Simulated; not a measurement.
{"property": "migration barrier, by several methods", "host": "InP", "host_structure": "zinc-blende", "defect": "interstitial Ru", "charge": 1, "unpaired_electrons": 3, "definition": "The highest point of the lowest path that was found on which the guest can travel without end in at least one direction, counted from the defect's lowest form (a form is a relaxed local minimum), at a fixed charge and spin. As for diffusion in equilibrium, the path needn't pass through that form, though a guest that starts there has to get out of it first. The guest may take a host atom's site while that atom stays beside it (within 3.3 Å for the lowest form, unless the path has a lower one, and about 4.7 Å on the way, or 0.3 Å more in the larger cell). It leaves out the energy to form the defect, and any trapping at others. That path is r²SCAN's, for travel in all three dimensions. A rough first look in r²SCAN tried the charges +4, +3, +2, +1 and 0. This one was taken as the lowest of those over part of the gap. It needn't be the stable one at a given Fermi level.", "in_every_method": "The structures are r²SCAN's, in fixed supercells on the host's r²SCAN lattice, and the other methods' values are at those. A method shares the doubts of those that it builds on. There is no zero-point, thermal or spin–orbit term, and the two functionals have no added dispersion term. The number of unpaired electrons is held. A charged cell has a uniform background, and no correction, which would nearly cancel in a barrier.", "check_against_measurements": "The measured barriers were of guests and vacancies, mostly in silicon, all under 2.1 eV, and none of a halogen. RPA+ and CCSD(T) came no nearer than r²SCAN. The search can miss a lower form or path, which no later method would mend, and a measured barrier can include trapping or be along a harder direction.", "methods": [{"method": "r²SCAN", "program": "dft", "how": "Plane-wave PAW DFT, on the host's r²SCAN lattice, with the supercell fixed and all atoms free. Forms were relaxed from many starts and joined by climbing-image elastic bands, in r²SCAN at 420 eV, in 64 sites with 2×2×2 k-points. The search then went on from its low forms and hops in 216 sites with one mean-value k-point. In all it took 158 relaxations and 92 bands in r²SCAN. r²SCAN's barrier is from single points on the deciding structures, at 520 eV with 2×2×2 k-points. Those runs were made earlier, and aren't among the times below.", "known_error": "It missed 20 measured barriers in covalent semiconductors by 0.11 eV on average (at worst 0.75 too low).", "doubts": ["Some of these results are doubtful; see the notes after them."], "barrier_eV": 0.57, "notes_on_the_results": {"doubts": ["The search reached its limit of time before it had tried every likely hop, so a lower path is likelier than usual."]}}, {"method": "HSE06", "program": "dft", "how": "r²SCAN's value, plus the change from r²SCAN to HSE06 in self-consistent single points, in 64 sites at 520 eV with 2×2×2 k-points.", "known_error": "It missed 20 measured barriers in covalent semiconductors by 0.14 eV on average (at worst 0.76 too low).", "barrier_eV": 0.58}, {"method": "RPA+ on r²SCAN's orbitals", "program": "dft", "how": "r²SCAN's value, plus the change from r²SCAN to exact exchange with random-phase correlation and a local short-range correction, evaluated once on r²SCAN's orbitals. That is for the whole cell of 64 sites at 500 eV, without the cores' correlation, at the one k-point (½, ½, 0).", "known_error": "It missed 19 measured barriers in covalent semiconductors by 0.11 eV on average (at worst 0.78 too low). Another k-point moved its change by up to 0.24 eV in a test with a small gap, and by 0.03 or less in four others.", "barrier_eV": 0.56, "each_run_with_its_scf": ["32.6 minutes on 32 vCPUs, with 26 GiB", "30.0 minutes on 32 vCPUs, with 26 GiB"]}, {"method": "RPA+ on HSE06's orbitals", "program": "dft", "how": "HSE06's value, plus the change from HSE06 to exact exchange with random-phase correlation and a local short-range correction, evaluated once on HSE06's orbitals. That is for the whole cell of 64 sites at 500 eV, without the cores' correlation, at the one k-point (½, ½, 0).", "known_error": "It missed 20 measured barriers in covalent semiconductors by 0.11 eV on average (at worst 0.77 too low). Other k-points moved its change by up to 0.05 eV in five hops in Si and Ge.", "barrier_eV": 0.57, "each_run_with_its_scf": ["41.4 minutes on 32 vCPUs, with 39 GiB", "39.4 minutes on 32 vCPUs, with 39 GiB"]}, {"method": "CCSD(T) embedded in RPA+", "program": "dft", "how": "The value in RPA+ on HSE06's orbitals, plus the change when coupled cluster with singles, doubles and perturbative triples replaces it for 39 electrons on and around 1 Ru and 3 P, in the same cell and at the same k-point. It keeps about 8 to 11 virtual natural orbitals for each occupied one, with an MP2 correction for more. The rest of the crystal stays in RPA+.", "known_error": "It missed 20 measured barriers in covalent semiconductors by 0.11 eV on average (at worst 0.73 too low). A larger region or more virtual orbitals moved it by up to 0.03 eV in five simple closed-shell hops.", "doubts": ["Some of these results are doubtful; see the notes after them."], "barrier_eV": 0.63, "each_run_with_its_scf_and_rpa": ["82.5 minutes on 60 vCPUs, with 53 GiB", "72.0 minutes on 60 vCPUs, with 54 GiB"], "notes_on_the_results": {"doubts": ["The program warned of embedding_open_shell_cut, as given below."]}}], "warnings_in_those_runs": {"correlation_precision": "With these settings, the correlated method runs partly below double precision.", "embedding_open_shell_cut": "Energy differences, such as spin gaps, can be wrong by several tenths of an eV."}, "structures": {"about": "r²SCAN's places in the smaller cell, in Å, of the atoms near the change, at the minimum and then at the saddle, where like atoms are paired by nearness. The saddle needn't lie beside the minimum, so the arrows needn't show a single hop, and an atom's periodic image may be nearer to the guest than the place that is shown. A star marks CCSD(T)'s region.", "unit_cell_ang": [[5.907, 0.0, 0.0], [0.0, 5.907, 0.0], [0.0, 0.0, 5.907]], "supercell_ang": [[0.0, 0.0, 11.814], [11.814, 0.0, 0.0], [0.0, 11.814, 0.0]], "atoms": ["Ru* 0.00 0.00 0.00 → 0.83 -0.61 0.65", "P* 1.31 -0.94 -1.72 → 1.24 -1.00 -1.62", "P* -1.74 -0.93 1.33 → -1.59 -0.91 1.26", "P* 1.18 1.96 1.23 → 1.26 1.91 1.32", "In -0.16 -2.66 -0.12 → -0.37 -2.79 -0.27", "In 2.86 0.50 -0.16 → 3.01 0.65 -0.23", "In -0.20 0.50 2.90 → -0.24 0.56 3.00", "P -1.69 2.03 -1.65 → -1.68 2.00 -1.65", "In -0.23 0.56 -3.15 → -0.21 0.50 -3.11", "In -3.21 0.57 -0.18 → -3.15 0.55 -0.16", "In 2.75 -2.44 2.79 → 2.67 -2.34 2.73"]}, "run_times": ["r²SCAN single point, in the DFT code, 2 runs (65 atoms): 51 to 74 s each on 16 vCPUs (AMD EPYC).", "HSE06 single point, in the DFT code, 2 runs (65 atoms): 606 to 658 s each on 16 vCPUs (AMD EPYC).", "RPA+ single point on r²SCAN's orbitals, in the DFT code, 2 runs (65 atoms): 1,800 to 1,961 s each on 32 vCPUs (AMD EPYC).", "RPA+ single point on HSE06's orbitals, in the DFT code, 2 runs (65 atoms): 2,366 to 2,487 s each on 32 vCPUs (AMD EPYC).", "CCSD(T) within RPA+ single point on HSE06's orbitals, in the DFT code, with no result, 2 runs (65 atoms): 3,397 to 3,559 s each on 32 vCPUs (AMD EPYC).", "CCSD(T) within RPA+ single point on HSE06's orbitals, in the DFT code, 2 runs (65 atoms): 4,320 to 4,954 s each on 60 vCPUs (Intel Xeon)."]}